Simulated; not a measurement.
{"series": "Wet etching by water, helped by NH₄⁺, with 3 further water molecules: SiF₃ bound to SiH₃ through a bridge", "what_changes": "the bridge", "about": "These values are gathered from the members' own records, and the series may have further members that aren't given here. A pair of members is compared in the methods that have both. The methods disagree on it if two put it in opposite orders, each by more than any stated margin, and it's otherwise too close to tell if one is within that margin. Signs are counted likewise. A percentage is null where the mean size is within the margin. Agreement between methods doesn't show that they're right.", "quantities": [{"quantity": "the free-energy barrier at 25 °C, in kJ/mol, as the largest rise from the separate reactants, their complex or an intermediate", "methods_and_checks": ["Each cluster is a free molecule, whose name gives the bond that breaks after a dash, or as atoms 1 and 2 of its SMILES, and one step's rate isn't a film's etch rate. The functionals' values are def2-TZVPD single points by PySCF 2.15.1, in SMD water unless another continuum is named, on B3LYP-D4's structures, which a learned potential proposed, and with B3LYP-D4's vibrations. Any CCSD(T) is Psi4 1.11's DLPNO, with MP2's correction to the basis limit and ωB97M-V's solvation. The separate reactants are the cluster alone, and the etchant with its waters, each at 1 mol/L but for water, which is pure. Every method's barrier is along the path whose top is the lowest found by ωB97M-V, though it may start from a minimum beside that path, and every method's highest free energy is on that same path, which needn't be the lowest by the other methods. These calculations missed their check against measurements. ωB97M-V's barriers are 13 kJ/mol (17%) off on average for molecules in water, and order 49 of 53 clearly different pairs rightly, but its differences are about as far off as the measured ones are large. Against films' etch rates it's 27 kJ/mol (30%) off for Si, Ge and their compounds, and 44 (54%) too low for metals' oxides. It orders only 24 of 35 clear pairs of films rightly, and wrongly makes nitride faster than silica in dilute HF, and Ge slower than Si in H₂O₂.", "Water's own path also runs in such a bath, so a barrier above water's doesn't mean that this etchant slows the step."], "members": [{"member": "SiF₃–OSiH₃", "note": "Associative.", "ωB97M-V": 50.5, "PBE0-D3(BJ)": 50.0, "r²SCAN-D4": 38.9, "LC-ωPBE-D3(BJ)": 56.2, "ωB97M-V in C-PCM": 59.6}, {"member": "SiF₃–NHSiH₃", "note": "Associative.", "ωB97M-V": 40.0, "PBE0-D3(BJ)": 39.6, "r²SCAN-D4": 32.0, "LC-ωPBE-D3(BJ)": 43.9, "ωB97M-V in C-PCM": 52.6}, {"member": "SiF₃–N(SiH₃)₂", "note": "Associative.", "ωB97M-V": 48.4, "PBE0-D3(BJ)": 48.9, "r²SCAN-D4": 40.7, "LC-ωPBE-D3(BJ)": 50.8, "ωB97M-V in C-PCM": 61.4}], "agreement": {"margin": 4.0, "all methods": {"on_each_member's_sign": {"agree": 3, "disagree": 0}, "on_each_pair's_order": {"agree": 2, "disagree": 0, "too_close_to_tell": 1}}, "PBE0-D3(BJ) against ωB97M-V": {"on_each_member's_sign": {"agree": 3, "disagree": 0}, "on_each_pair's_order": {"agree": 2, "disagree": 0, "too_close_to_tell": 1}, "mean_difference": -0.133, "mean_absolute_difference_as_percent_of_the_mean_size": 1.0, "mean_absolute_difference_in_changes_between_members_as_percent_of_their_mean_size": 9.5}, "r²SCAN-D4 against ωB97M-V": {"on_each_member's_sign": {"agree": 3, "disagree": 0}, "on_each_pair's_order": {"agree": 2, "disagree": 0, "too_close_to_tell": 1}, "mean_difference": -9.1, "mean_absolute_difference_as_percent_of_the_mean_size": 19.7, "mean_absolute_difference_in_changes_between_members_as_percent_of_their_mean_size": 37.1}, "LC-ωPBE-D3(BJ) against ωB97M-V": {"on_each_member's_sign": {"agree": 3, "disagree": 0}, "on_each_pair's_order": {"agree": 2, "disagree": 0, "too_close_to_tell": 1}, "mean_difference": 4.0, "mean_absolute_difference_as_percent_of_the_mean_size": 8.6, "mean_absolute_difference_in_changes_between_members_as_percent_of_their_mean_size": 31.4}, "ωB97M-V in C-PCM against ωB97M-V": {"on_each_member's_sign": {"agree": 3, "disagree": 0}, "on_each_pair's_order": {"agree": 2, "disagree": 0, "too_close_to_tell": 1}, "mean_difference": 11.6, "mean_absolute_difference_as_percent_of_the_mean_size": 25.0, "mean_absolute_difference_in_changes_between_members_as_percent_of_their_mean_size": 37.1}}}, {"quantity": "the path's highest free energy above the separate reactants at 25 °C, in kJ/mol", "methods_and_checks": ["Each cluster is a free molecule, whose name gives the bond that breaks after a dash, or as atoms 1 and 2 of its SMILES, and one step's rate isn't a film's etch rate. The functionals' values are def2-TZVPD single points by PySCF 2.15.1, in SMD water unless another continuum is named, on B3LYP-D4's structures, which a learned potential proposed, and with B3LYP-D4's vibrations. Any CCSD(T) is Psi4 1.11's DLPNO, with MP2's correction to the basis limit and ωB97M-V's solvation. The separate reactants are the cluster alone, and the etchant with its waters, each at 1 mol/L but for water, which is pure. Every method's barrier is along the path whose top is the lowest found by ωB97M-V, though it may start from a minimum beside that path, and every method's highest free energy is on that same path, which needn't be the lowest by the other methods. These calculations missed their check against measurements. ωB97M-V's barriers are 13 kJ/mol (17%) off on average for molecules in water, and order 49 of 53 clearly different pairs rightly, but its differences are about as far off as the measured ones are large. Against films' etch rates it's 27 kJ/mol (30%) off for Si, Ge and their compounds, and 44 (54%) too low for metals' oxides. It orders only 24 of 35 clear pairs of films rightly, and wrongly makes nitride faster than silica in dilute HF, and Ge slower than Si in H₂O₂.", "Water's own path also runs in such a bath, so a barrier above water's doesn't mean that this etchant slows the step."], "members": [{"member": "SiF₃–OSiH₃", "ωB97M-V": 50.5, "PBE0-D3(BJ)": 50.0, "r²SCAN-D4": 38.9, "LC-ωPBE-D3(BJ)": 56.2, "ωB97M-V in C-PCM": 59.6}, {"member": "SiF₃–NHSiH₃", "ωB97M-V": 40.0, "PBE0-D3(BJ)": 39.6, "r²SCAN-D4": 32.0, "LC-ωPBE-D3(BJ)": 43.9, "ωB97M-V in C-PCM": 52.6}, {"member": "SiF₃–N(SiH₃)₂", "ωB97M-V": 48.4, "PBE0-D3(BJ)": 48.9, "r²SCAN-D4": 40.7, "LC-ωPBE-D3(BJ)": 50.8, "ωB97M-V in C-PCM": 61.4}], "agreement": {"margin": 4.0, "all methods": {"on_each_member's_sign": {"agree": 3, "disagree": 0}, "on_each_pair's_order": {"agree": 2, "disagree": 0, "too_close_to_tell": 1}}, "PBE0-D3(BJ) against ωB97M-V": {"on_each_member's_sign": {"agree": 3, "disagree": 0}, "on_each_pair's_order": {"agree": 2, "disagree": 0, "too_close_to_tell": 1}, "mean_difference": -0.133, "mean_absolute_difference_as_percent_of_the_mean_size": 1.0, "mean_absolute_difference_in_changes_between_members_as_percent_of_their_mean_size": 9.5}, "r²SCAN-D4 against ωB97M-V": {"on_each_member's_sign": {"agree": 3, "disagree": 0}, "on_each_pair's_order": {"agree": 2, "disagree": 0, "too_close_to_tell": 1}, "mean_difference": -9.1, "mean_absolute_difference_as_percent_of_the_mean_size": 19.7, "mean_absolute_difference_in_changes_between_members_as_percent_of_their_mean_size": 37.1}, "LC-ωPBE-D3(BJ) against ωB97M-V": {"on_each_member's_sign": {"agree": 3, "disagree": 0}, "on_each_pair's_order": {"agree": 2, "disagree": 0, "too_close_to_tell": 1}, "mean_difference": 4.0, "mean_absolute_difference_as_percent_of_the_mean_size": 8.6, "mean_absolute_difference_in_changes_between_members_as_percent_of_their_mean_size": 31.4}, "ωB97M-V in C-PCM against ωB97M-V": {"on_each_member's_sign": {"agree": 3, "disagree": 0}, "on_each_pair's_order": {"agree": 2, "disagree": 0, "too_close_to_tell": 1}, "mean_difference": 11.6, "mean_absolute_difference_as_percent_of_the_mean_size": 25.0, "mean_absolute_difference_in_changes_between_members_as_percent_of_their_mean_size": 37.1}}}]}